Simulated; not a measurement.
{"reaction": "WH2Cp2 + CF3 → WHCp2 + CHF3", "what": "Abstraction in the gas: CF3 takes H from W.", "abbreviations": {"Cp": "cyclopentadienyl, C5H5"}, "about": "One reaction of two uncharged molecules in the gas. The first is a precursor for atomic layer or chemical vapour deposition, a fragment of one or the product of its earlier exchanges, and the other a co-reactant, etchant, by-product or radical that it may meet. Such reactions run where doses overlap, and are only analogues of those on a surface. The reaction was listed by rule, so the same pair may react faster in another way, and its molecules may never have been made. Each is taken as a monomer, though some, such as BH3 and many of Al's, dimerise. Formulas show which atoms are joined, and no multiple bonds.", "method": {"program": "PySCF 2.15.1, in Gaussian basis sets with density fitting. Elements beyond Kr have scalar-relativistic core potentials, and lighter ones no relativity.", "search": "The learned potential OrbMol-v2 searched each molecule's shapes, conformers and spins. It sought the path from random guesses with the bonds half made, and by drawing the free molecules together, and followed each saddle down on both sides. Isomers of one complex are taken to interconvert freely.", "structures": "The lowest few forms of each molecule and the lowest path's saddles were relaxed in ωB97X-D3(BJ), in def2-TZVP with def2-SVP on C and H. So were that path's intermediates, and the reactants' complex and the deepest one where the potential binds them by over 34 kJ/mol, in one whole spin. That functional also gave the harmonic vibrations (by finite differences), the dipoles, the Mayer bond orders and the Hirshfeld charges, whose free atoms are spherical, spin-restricted Hartree–Fock ones.", "energies": "Single points on those structures in def2-TZVPD, with no counterpoise correction. ωB97M-V is the main method, and each molecule has the spin that is lowest in it. Open shells are unrestricted, and so is a singlet saddle, pair's complex or molecule with a partly filled d shell, where ωB97X-D3(BJ) finds that lower. Those states were tested for stability only in that functional, from which the others start. The d⁰ molecules of Cr, Ru and Os were tested too, unless a doubt says otherwise, but are taken as open shells only where all four functionals prefer that by 8 kJ/mol or more, since exact exchange favours it. Other singlet molecules are restricted and untested. r²SCAN has no exact exchange, and usually puts barriers too low. Spin–orbit coupling is left out, but for the levels of free O, OH and halogen atoms, which are from separate first-order PBE0 runs in our DFT code.", "thermal_terms": "Ideal gases at 1 bar, of rigid rotors with unscaled harmonic vibrations, each in one conformer. The entropy of modes under about 100 cm⁻¹ is damped by Grimme's formula. All the methods share these terms.", "rates": "Transition-state theory from the free reactants over each saddle, with Eckart's tunnelling. That is in series with their meeting, as hard spheres 5 Å across, and with the products' parting, by detailed balance with such a meeting (or for a single product, with its falling apart at kT/h). They're forward rates, in the limit of high pressure, with any complex in a steady state. An error of 10 kJ/mol changes one eightfold at 300 °C. The shared entropies' error can be tenfold too, and isn't in the spread."}, "known_errors": ["Against measurements on small molecules, ωB97M-V missed three of our five marks. Its reaction enthalpies are off by 7 kJ/mol on average (8%) in 27 cases with no transition metal, which passed, and by 20 (24%) in 14 with one, which missed. Its 16 rates of abstraction are off threefold on average, which passed. Its 12 other rates are off twentyfold, and their changes between like cases by 106%, which missed. The worst are its only two of transition metals: Ti(NMe2)4 with NH3 is ten million times too slow, for no known reason, and Fe(CO)4 with H2, which changes spin, 20,000 times too fast. Its 20 activation energies are off by 7 kJ/mol (42%), which missed. In that order CCSD(T), which lacks that Ti case, is off by 6%, 16%, elevenfold, eightfold and 21%. Four more cases have no calculated rate. Nearly all the rates are of silanes and germanes, and none is of Mo, W, Ru, Rh or Ir, nor of an exchange between centres, a silylation, an addition to an oxo or a transfer of O.", "In 47 random cases with a rate, most of them small, a separate search from other random starts gave one over ten times higher in 1 (2%), by 300,000 times, and over ten times lower in 2.", "DFT refines only the potential's lowest saddle for a stage, unless that fails. "], "molecules": {"WH2Cp2": {"spin": "singlet", "reacting_bonds": ["W–H 1.70 Å, order 0.90"], "charges_e": ["W +0.17"], "dipole_D": 1.55, "symmetry_number": 2}, "CF3": {"spin": "doublet", "dipole_D": 0.29, "symmetry_number": 3}, "WHCp2": {"spin": "doublet", "charges_e": ["W +0.20"], "dipole_D": 1.03, "symmetry_number": 2}, "CHF3": {"spin": "singlet", "reacting_bonds": ["C–H 1.10 Å, order 0.99"], "charges_e": ["C +0.21"], "dipole_D": 1.66, "symmetry_number": 3}}, "reaction_enthalpy_at_298_K_kJ_mol": {"ωB97M-V": -142.4, "PW6B95-D3(BJ)": -130.3, "PBE0-D3(BJ)": -128.9, "r²SCAN-D4": -119.5, "range": "22.9 kJ/mol, 18% of their mean size", "signs": "agree"}, "of_which_zero_point_kJ_mol": 8.7, "reaction_entropy_at_298_K_J_mol_K": 5.4, "ωB97M-V_reaction_free_energy_at_1_bar_kJ_mol": {"100 °C": -144.1, "200 °C": -144.2, "300 °C": -144.2, "400 °C": -144.1}, "paths": [{"whole_spin": "doublet", "tries": 224, "path": "The lowest found. A lower one may exist.", "stages": [{"saddle_between": "the reactants' complex and the products' complex, by descents in DFT", "imaginary_mode_cm-1": "52i", "enthalpy_over_the_free_reactants_at_298_K_kJ_mol": {"ωB97M-V": -13.4, "PW6B95-D3(BJ)": -13.8, "PBE0-D3(BJ)": -13.7, "r²SCAN-D4": -16.1, "range": "2.7 kJ/mol, 19% of their mean size", "signs": "agree"}, "of_which_zero_point_kJ_mol": -0.6, "entropy_at_298_K_J_mol_K": -152.9, "parting": ["W–H 1.72 Å, order 0.81"], "forming": ["C–H 2.12 Å, order 0.10"], "charge_on_the_first_reactants_atoms_e": 0.05, "spin_on_them": 0.15, "structure_Å": "W 0.00 0.00 0.00; C 1.20 1.70 1.07; H 2.19 2.01 0.75; C 0.93 0.70 2.03; H 1.68 0.12 2.57; C -0.48 0.54 2.15; H -1.00 -0.12 2.85; C -1.09 1.48 1.25; H -2.15 1.67 1.15; C -0.04 2.19 0.56; H -0.16 3.01 -0.14; C -1.53 -1.63 -0.41; H -2.01 -2.23 0.36; C -0.37 -2.00 -1.15; H 0.23 -2.90 -0.99; C -0.09 -1.00 -2.11; H 0.75 -1.00 -2.80; C -1.07 0.03 -1.99; H -1.16 0.90 -2.63; C -1.98 -0.37 -0.95; H -2.88 0.16 -0.65; H 1.43 0.33 -0.86; H 1.04 -1.22 0.61; F 3.33 -2.92 1.11; C 3.04 -1.86 0.35; F 3.19 -2.17 -0.93; F 3.82 -0.83 0.68"}], "lowest_complexes_found": [{"what": "the reactants' complex", "enthalpy_over_the_free_reactants_at_298_K_kJ_mol": {"ωB97M-V": -45.4, "PW6B95-D3(BJ)": -38.2, "PBE0-D3(BJ)": -26.4, "r²SCAN-D4": -39.8, "range": "19.0 kJ/mol, 51% of their mean size", "signs": "agree"}, "entropy_at_298_K_J_mol_K": -160.3, "parting": ["W–H 1.70 Å, order 0.88"], "forming": ["C–H 2.41 Å, order 0.00"], "other_bonds_between_the_two": ["W–C 2.53 Å, order 0.58"], "charge_on_the_first_reactants_atoms_e": 0.33, "spin_on_them": 0.76}]}], "rates": {"°C": [100, 200, 300, 400], "log10_rate_constant_cm3_per_molecule_and_s": {"ωB97M-V": [-12.7, -13.1, -13.3, -13.5], "PW6B95-D3(BJ)": [-12.7, -13.1, -13.3, -13.5], "PBE0-D3(BJ)": [-12.7, -13.1, -13.3, -13.5], "r²SCAN-D4": [-12.3, -12.8, -13.1, -13.3], "range": [0.4, 0.3, 0.2, 0.2]}, "ωB97M-V_log10_chance_per_collision": [-3.2, -3.6, -3.9, -4.1], "ωB97M-V_limited_at_300_°C_by": "a saddle", "ωB97M-V_tunnelling_factor_at_the_highest_saddle": [1.0, 1.0, 1.0, 1.0]}, "doubts": ["An open 5d shell has strong spin–orbit coupling, which is left out, and can move these energies by tens of kJ/mol.", "Some of these results are doubtful; see the notes after them."], "notes_on_the_results": {"doubts": ["Its highest saddle lies below the free reactants in electronic energy, where transition-state theory overstates the rate. No barrier was sought on the way into the complex before it."]}, "run_times": ["search over shapes, conformers and spins, with the learned potential OrbMol-v2, 4 runs (4 to 23 atoms): 11 to 240 s each on 4 vCPUs (AMD EPYC, Intel Xeon).", "ωB97X-D3(BJ) relaxations and vibrations, and single points in four functionals, in PySCF, 2 runs (22 to 23 atoms): 2,770 to 3,398 s each on 8 vCPUs (AMD EPYC, Intel Xeon).", "ωB97X-D3(BJ) relaxations and vibrations, and single points in four functionals, in PySCF, 2 runs (4 to 5 atoms): 54 to 77 s each on 4 vCPUs (AMD EPYC).", "search for a reaction's path, with the learned potential OrbMol-v2, 2 runs (27 atoms): 866 to 925 s each on 16 vCPUs (Intel Xeon).", "ωB97X-D3(BJ) saddle search and vibrations, and single points in four functionals, in PySCF (27 atoms): 14,994 s on 16 vCPUs (Intel Xeon).", "ωB97X-D3(BJ) relaxation of a complex, its vibrations, and single points in four functionals, in PySCF (27 atoms): 16,745 s on 16 vCPUs (AMD EPYC)."]}